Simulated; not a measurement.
{"formula": "Y4RhIn12", "space_group": "Im-3m", "property": "orbital make-up of the electronic states", "method": {"name": "r²SCAN, with Löwdin's projections of the states", "program": "our DFT code", "known_error": "In our tests on 61 crystals, our DFT code and VASP agreed within 0.05 eV on a centre and 1 point on a share nine times in ten, but another choice of orbitals often changes a share by 10 to 60% of itself, and typically moves a centre by 0.1 eV, or by 0.3 for an early metal's d and 0.7 for a metal's p."}, "notes": ["Our DFT code projects the states on free atoms' orbitals, made orthogonal by Löwdin's method, and our own script averages over energy, so counts and shares are approximate.", "A shell's centre is the mean energy of the middle 80% of its filled states, over all its element's atoms, and its marks are the means around their 10% and 90% points. Its count includes its share of the bonds, so a formally empty shell has one too.", "Energies are from the Fermi level, and states are counted down to −12 eV, or −17 for Y 4d, In 5s and In 5p. A shell may have gaps between its marks, so its centre is a mean and needn't be a level. Weight in a distant band can pull a mark far out, and the centre too.", "Densities of states are of both spins, and are converged to about 5%, except beside narrow peaks and in dips. Those at the Fermi level are averaged over about 0.1 eV, so beside a steep edge they take in its tail.", "The rest of the states lies in shells that aren't named, such as most elements' outer s, or in no orbital, as between the atoms. Most metals' empty p shells aren't projected on, so their neighbours' counts and shares take in part of that weight.", "The d shell of Y is wide enough to take in part of the neighbours' states, so its weight in the filled states and at the Fermi level can be too high.", "These states are calculated without spin–orbit coupling, which would split In 5p."], "structure": {"cell": {"a": 9.333}, "sites": [["Y", "8c", 0.25, 0.25, 0.25], ["Rh", "2a", 0, 0, 0], ["In", "12d", 0.25, 0, 0.5], ["In", "12e", 0.2815, 0, 0]], "relaxed_in": "r²SCAN", "starting_structure": "a guess, made by putting other elements into a known structure and scaling its cell"}, "values": {"filled_shells": {"Y 4d": {"electrons_per_atom": 2.2, "centre_eV": -2.17, "lower_mark_eV": -5.9, "upper_mark_eV": -0.4}, "Rh 4d": {"electrons_per_atom": 8.5, "centre_eV": -2.44, "lower_mark_eV": -4.0, "upper_mark_eV": -1.0}, "In 5s": {"electrons_per_atom": 1.1, "centre_eV": -5.69, "lower_mark_eV": -8.7, "upper_mark_eV": -2.1}, "In 5p": {"electrons_per_atom": 2.0, "centre_eV": -3.12, "lower_mark_eV": -7.3, "upper_mark_eV": -0.7}}, "states_at_the_fermi_level_per_eV_per_atom": 0.27, "mean_states_per_eV_per_atom_in_ranges_from_the_fermi_level": {"−1.5 to 0 eV": 0.5, "−0.3 to 0 eV": 0.35, "0 to 0.3 eV": 0.24, "0 to 1.5 eV": 0.39}, "shares_at_the_fermi_level_percent": {"In 5p": 44, "Y 4d": 35, "In 5s": 12, "Rh 4d": 6, "the rest": 4}, "states_at_the_fermi_level_per_eV_per_atom_of_its_element": {"Y 4d": 0.4, "Rh 4d": 0.26, "In 5s": 0.045, "In 5p": 0.17}}, "ground_state": {"method": "r²SCAN", "program": "our DFT code", "energy_above_hull_meV_per_atom": 27, "magnetic_order": "none"}, "notes_on_the_results": {"notes": ["Within 1.5 eV of the Fermi level the density of states, per eV and atom and averaged over about 0.1 eV, is highest (0.72) at −1.20 eV. It stays above half of that from −2.73 to −0.18 eV, which reaches beyond those 1.5 eV. Within 1.5 eV of the Fermi level it is lowest (0.22) at +0.20 eV."]}, "run_times": {"this_property": ["Our DFT code, r²SCAN single point with density of states (17 atoms, 6×6×6 k-mesh, 10×10×10 k-mesh for the density of states): 24 s on 16 vCPUs (AMD EPYC)."]}}